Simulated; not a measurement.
{"series": "Diffusion of Ge along grain boundaries of Ir (fcc)", "what_changes": "the boundary", "about": "These values are gathered from the members' own records, and the series may have further members that aren't given here. A pair of members is compared in the methods that have both. The methods disagree on it if two put it in opposite orders, each by more than any stated margin, and it's otherwise too close to tell if one is within that margin. Signs are counted likewise. A percentage is null where the mean size is within the margin. Agreement between methods doesn't show that they're right.", "quantities": [{"quantity": "activation energy in the easiest direction, in eV", "methods_and_checks": ["r²SCAN forms and saddles in the DFT code, from a learned potential's search, with the other methods as single points on those structures, scaled to their own lattices. They're at 0 K, with one defect in a small periodic cell. Each activation energy counts from the lowest state in its own cell, so a boundary that binds the mover can have a higher one than the crystal and still carry more. H, B, C, N and O were made to travel only as interstitials. This sort missed its lab check, of activation energies in metals. Differences between guests in one metal were off by 0.41 eV, or 148% of their measured size. Differences between metals' self-diffusion were off by 0.50 eV, or 54% of their measured size. Most guests' measurements are of the triple product, which includes segregation, and were compared with the route's top over the guest in the perfect crystal. The median of three of our higher-energy boundaries stood for a polycrystal. Each was taken in its easiest direction, though a real polycrystal needs the harder ones too."], "members": [{"member": "Σ11 (113)[1-10] symmetric tilt boundary", "r²SCAN": 2.62, "PBEsol": 2.86, "RPBE": 2.41}, {"member": "Σ5 (210)[001] symmetric tilt boundary", "r²SCAN": 2.38, "PBEsol": 2.46, "RPBE": 2.16}, {"member": "Σ5 (310)[001] symmetric tilt boundary", "r²SCAN": 1.98, "PBEsol": 2.17, "RPBE": 1.86}], "agreement": {"margin": 0.05, "all methods": {"on_each_member's_sign": {"agree": 3, "disagree": 0}, "on_each_pair's_order": {"agree": 3, "disagree": 0}}, "PBEsol against r²SCAN": {"on_each_member's_sign": {"agree": 3, "disagree": 0}, "on_each_pair's_order": {"agree": 3, "disagree": 0}, "mean_difference": 0.17, "mean_absolute_difference_as_percent_of_the_mean_size": 7.3, "mean_absolute_difference_in_changes_between_members_as_percent_of_their_mean_size": 25.0}, "RPBE against r²SCAN": {"on_each_member's_sign": {"agree": 3, "disagree": 0}, "on_each_pair's_order": {"agree": 3, "disagree": 0}, "mean_difference": -0.183, "mean_absolute_difference_as_percent_of_the_mean_size": 7.9, "mean_absolute_difference_in_changes_between_members_as_percent_of_their_mean_size": 15.6}}}, {"quantity": "segregation energy of the lowest state, in eV (negative where it's bound)", "methods_and_checks": ["r²SCAN forms and saddles in the DFT code, from a learned potential's search, with the other methods as single points on those structures, scaled to their own lattices. They're at 0 K, with one defect in a small periodic cell. Each activation energy counts from the lowest state in its own cell, so a boundary that binds the mover can have a higher one than the crystal and still carry more. H, B, C, N and O were made to travel only as interstitials. This sort missed its lab check, of activation energies in metals. Differences between guests in one metal were off by 0.41 eV, or 148% of their measured size. Differences between metals' self-diffusion were off by 0.50 eV, or 54% of their measured size. Most guests' measurements are of the triple product, which includes segregation, and were compared with the route's top over the guest in the perfect crystal. The median of three of our higher-energy boundaries stood for a polycrystal. Each was taken in its easiest direction, though a real polycrystal needs the harder ones too."], "members": [{"member": "Σ11 (113)[1-10] symmetric tilt boundary", "r²SCAN": -0.57, "PBEsol": -0.58, "RPBE": -0.53}, {"member": "Σ5 (210)[001] symmetric tilt boundary", "r²SCAN": -1.25, "PBEsol": -1.26, "RPBE": -1.15}, {"member": "Σ5 (310)[001] symmetric tilt boundary", "r²SCAN": -0.86, "PBEsol": -0.87, "RPBE": -0.79}], "agreement": {"margin": 0.05, "all methods": {"on_each_member's_sign": {"agree": 3, "disagree": 0}, "on_each_pair's_order": {"agree": 3, "disagree": 0}}, "PBEsol against r²SCAN": {"on_each_member's_sign": {"agree": 3, "disagree": 0}, "on_each_pair's_order": {"agree": 3, "disagree": 0}, "mean_difference": -0.01, "mean_absolute_difference_as_percent_of_the_mean_size": 1.1, "mean_absolute_difference_in_changes_between_members_as_percent_of_their_mean_size": 0.0}, "RPBE against r²SCAN": {"on_each_member's_sign": {"agree": 3, "disagree": 0}, "on_each_pair's_order": {"agree": 3, "disagree": 0}, "mean_difference": 0.07, "mean_absolute_difference_as_percent_of_the_mean_size": 7.8, "mean_absolute_difference_in_changes_between_members_as_percent_of_their_mean_size": 8.8}}}, {"quantity": "activation energy in the easiest direction less the perfect crystal's, in eV", "methods_and_checks": ["r²SCAN forms and saddles in the DFT code, from a learned potential's search, with the other methods as single points on those structures, scaled to their own lattices. They're at 0 K, with one defect in a small periodic cell. Each activation energy counts from the lowest state in its own cell, so a boundary that binds the mover can have a higher one than the crystal and still carry more. H, B, C, N and O were made to travel only as interstitials. This sort missed its lab check, of activation energies in metals. Differences between guests in one metal were off by 0.41 eV, or 148% of their measured size. Differences between metals' self-diffusion were off by 0.50 eV, or 54% of their measured size. Most guests' measurements are of the triple product, which includes segregation, and were compared with the route's top over the guest in the perfect crystal. The median of three of our higher-energy boundaries stood for a polycrystal. Each was taken in its easiest direction, though a real polycrystal needs the harder ones too."], "members": [{"member": "Σ11 (113)[1-10] symmetric tilt boundary", "r²SCAN": -0.88, "PBEsol": -1.01, "RPBE": -0.89}, {"member": "Σ5 (210)[001] symmetric tilt boundary", "r²SCAN": -1.11, "PBEsol": -1.42, "RPBE": -1.14}, {"member": "Σ5 (310)[001] symmetric tilt boundary", "r²SCAN": -1.52, "PBEsol": -1.7, "RPBE": -1.44}], "agreement": {"margin": 0.05, "all methods": {"on_each_member's_sign": {"agree": 3, "disagree": 0}, "on_each_pair's_order": {"agree": 3, "disagree": 0}}, "PBEsol against r²SCAN": {"on_each_member's_sign": {"agree": 3, "disagree": 0}, "on_each_pair's_order": {"agree": 3, "disagree": 0}, "mean_difference": -0.207, "mean_absolute_difference_as_percent_of_the_mean_size": 17.7, "mean_absolute_difference_in_changes_between_members_as_percent_of_their_mean_size": 28.1}, "RPBE against r²SCAN": {"on_each_member's_sign": {"agree": 3, "disagree": 0}, "on_each_pair's_order": {"agree": 3, "disagree": 0}, "mean_difference": 0.0133, "mean_absolute_difference_as_percent_of_the_mean_size": 3.4, "mean_absolute_difference_in_changes_between_members_as_percent_of_their_mean_size": 17.2}}}, {"quantity": "activation energy of that mover's dilute flux in the easiest direction less the perfect crystal's, in eV (with the segregation energy counted)", "methods_and_checks": ["r²SCAN forms and saddles in the DFT code, from a learned potential's search, with the other methods as single points on those structures, scaled to their own lattices. They're at 0 K, with one defect in a small periodic cell. Each activation energy counts from the lowest state in its own cell, so a boundary that binds the mover can have a higher one than the crystal and still carry more. H, B, C, N and O were made to travel only as interstitials. This sort missed its lab check, of activation energies in metals. Differences between guests in one metal were off by 0.41 eV, or 148% of their measured size. Differences between metals' self-diffusion were off by 0.50 eV, or 54% of their measured size. Most guests' measurements are of the triple product, which includes segregation, and were compared with the route's top over the guest in the perfect crystal. The median of three of our higher-energy boundaries stood for a polycrystal. Each was taken in its easiest direction, though a real polycrystal needs the harder ones too."], "members": [{"member": "Σ11 (113)[1-10] symmetric tilt boundary", "r²SCAN": -1.45, "PBEsol": -1.59, "RPBE": -1.42}, {"member": "Σ5 (210)[001] symmetric tilt boundary", "r²SCAN": -2.36, "PBEsol": -2.68, "RPBE": -2.29}, {"member": "Σ5 (310)[001] symmetric tilt boundary", "r²SCAN": -2.38, "PBEsol": -2.57, "RPBE": -2.23}], "agreement": {"margin": 0.05, "all methods": {"on_each_member's_sign": {"agree": 3, "disagree": 0}, "on_each_pair's_order": {"agree": 2, "disagree": 0, "too_close_to_tell": 1}}, "PBEsol against r²SCAN": {"on_each_member's_sign": {"agree": 3, "disagree": 0}, "on_each_pair's_order": {"agree": 2, "disagree": 0, "too_close_to_tell": 1}, "mean_difference": -0.217, "mean_absolute_difference_as_percent_of_the_mean_size": 10.5, "mean_absolute_difference_in_changes_between_members_as_percent_of_their_mean_size": 19.4}, "RPBE against r²SCAN": {"on_each_member's_sign": {"agree": 3, "disagree": 0}, "on_each_pair's_order": {"agree": 2, "disagree": 0, "too_close_to_tell": 1}, "mean_difference": 0.0833, "mean_absolute_difference_as_percent_of_the_mean_size": 4.0, "mean_absolute_difference_in_changes_between_members_as_percent_of_their_mean_size": 12.9}}}]}